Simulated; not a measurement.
{"material": "amorphous Si₅₂Mg₄₃Y₅ oxide", "family": "silicate, aluminate and oxynitride glasses", "design": {"Al": 0, "Mg": 43, "Sr": 0, "La": 0, "Y": 5, "Sc": 0, "Ta": 0, "Ti": 0, "nitrogen": 0}, "nominal_atomic_percent": {"Si": 20.43, "Mg": 16.9, "Y": 1.97, "O": 60.71}, "method": "One small cell of this glass, which a learned potential quenched from the melt. r²SCAN in the DFT code relaxed the atoms without spin, in a cell whose volume the potential had set, and HSE06 was run on the result. A gap lies between a cell's highest filled and lowest empty levels at Γ, so tail and defect states count. The formation energy is from the elements' crystals and O₂ and N₂ molecules, with no correction. The quench is many orders of magnitude faster than any real melt's, and the glass has no hydrogen or pores, so a deposited film may be denser or lighter. This composition may crystallise or unmix when it is really melted.", "check_against_measurements": "None of these values has been checked against measurements.", "atoms_in_the_cell": {"Mg": 13, "O": 48, "Si": 16, "Y": 2}, "shows_crystalline_order": false, "formation_energy_ev_per_atom": -2.959, "r2scan_gap_ev": 3.966, "hse06_gap_ev": 5.063, "relaxation": {"converged": true, "steps": 7, "energy_change_ev": -0.11, "largest_force_left_ev_per_angstrom": 0.063}, "structure_from_the_learned_potential": {"cubic_cell_side_angstrom": 10.065, "positions_angstrom": {"Mg": [[9.521, 5.417, 8.308], [2.261, 6.894, 7.822], [4.292, 7.972, 0.79], [7.116, 4.498, 6.986], [1.274, 7.136, 0.574], [1.256, 2.527, 8.081], [8.03, 6.083, 4.667], [7.389, 6.568, 10.006], [4.114, 3.756, 7.004], [10.022, 1.936, 4.547], [5.635, 1.133, 2.051], [7.072, 2.294, 9.944], [7.499, 9.36, 5.28]], "O": [[8.99, 0.273, 4.324], [0.887, 7.961, 8.808], [3.19, 8.462, 6.951], [9.763, 5.85, 0.301], [7.879, 8.64, 9.733], [0.994, 5.046, 4.58], [6.232, 5.505, 5.54], [7.638, 5.299, 8.629], [0.697, 3.866, 1.746], [3.134, 2.906, 8.525], [4.561, 4.404, 0.056], [9.18, 9.569, 7.625], [8.921, 4.991, 6.16], [6.955, 0.716, 8.413], [7.425, 5.279, 2.987], [2.478, 8.634, 1.34], [6.086, 8.227, 4.471], [4.438, 0.64, 7.547], [2.819, 2.594, 1.045], [6.857, 8.389, 7.153], [9.116, 8.8, 2.021], [4.908, 6.739, 2.515], [6.285, 3.029, 2.642], [10.054, 3.533, 9.192], [4.224, 1.274, 3.346], [5.923, 2.934, 7.467], [9.978, 0.107, 9.982], [8.852, 3.135, 3.664], [2.946, 4.523, 2.861], [8.256, 3.664, 1.044], [1.675, 0.359, 7.957], [5.454, 9.176, 1.922], [5.172, 1.91, 0.181], [1.767, 6.828, 2.9], [1.838, 2.27, 3.59], [3.622, 8.599, 3.797], [8.899, 7.811, 4.501], [2.679, 0.811, 5.609], [3.497, 6.03, 4.904], [7.652, 0.856, 1.093], [1.087, 9.198, 3.637], [4.215, 5.654, 7.697], [1.144, 5.402, 7.226], [3.872, 3.193, 5.165], [5.482, 6.902, 9.718], [6.527, 0.857, 5.83], [2.947, 6.522, 9.742], [0.623, 2.951, 6.232]], "Si": [[2.283, 8.422, 2.916], [5.921, 1.313, 7.201], [3.043, 0.013, 6.978], [3.938, 2.879, 9.947], [2.309, 5.661, 3.908], [8.629, 9.72, 0.778], [9.738, 4.22, 0.552], [9.533, 8.993, 3.626], [7.655, 9.295, 8.195], [5.127, 8.218, 3.182], [3.292, 1.842, 4.457], [0.425, 4.552, 6.017], [0.441, 9.479, 8.588], [4.36, 5.803, 9.332], [7.768, 3.704, 2.678], [2.065, 3.25, 2.285]], "Y": [[5.205, 4.779, 3.663], [5.04, 7.258, 6.218]]}}, "structure_relaxed_by_dft": {"cubic_cell_side_angstrom": 10.065, "positions_angstrom": {"Mg": [[9.526, 5.446, 8.313], [2.281, 6.855, 7.802], [4.259, 8.002, 0.797], [7.143, 4.5, 6.979], [1.279, 7.091, 0.563], [1.274, 2.533, 8.086], [8.093, 6.035, 4.636], [7.342, 6.627, 9.972], [4.13, 3.755, 7.028], [9.964, 1.937, 4.525], [5.62, 1.154, 2.087], [7.089, 2.26, 9.936], [7.436, 9.393, 5.236]], "O": [[8.911, 0.287, 4.24], [0.872, 7.93, 8.776], [3.237, 8.453, 6.995], [9.811, 5.789, 0.294], [7.894, 8.662, 9.69], [1.014, 5.031, 4.619], [6.268, 5.496, 5.516], [7.638, 5.4, 8.585], [0.691, 3.773, 1.729], [3.144, 2.924, 8.562], [4.61, 4.418, 0.05], [9.227, 9.601, 7.605], [8.948, 4.986, 6.181], [6.997, 0.75, 8.389], [7.406, 5.286, 2.956], [2.419, 8.605, 1.326], [6.013, 8.252, 4.482], [4.461, 0.665, 7.535], [2.88, 2.6, 1.088], [6.905, 8.431, 7.119], [9.075, 8.756, 1.999], [4.863, 6.774, 2.502], [6.285, 3.027, 2.647], [10.014, 3.486, 9.165], [4.217, 1.282, 3.381], [5.946, 2.952, 7.486], [10.004, 0.081, 9.996], [8.833, 3.187, 3.681], [2.933, 4.518, 2.883], [8.25, 3.648, 1.028], [1.708, 0.353, 7.989], [5.422, 9.203, 1.936], [5.196, 1.911, 0.19], [1.755, 6.828, 2.95], [1.823, 2.256, 3.62], [3.567, 8.635, 3.786], [8.843, 7.82, 4.492], [2.691, 0.768, 5.623], [3.529, 6.041, 4.92], [7.689, 0.862, 1.107], [1.028, 9.213, 3.605], [4.225, 5.645, 7.708], [1.174, 5.325, 7.263], [3.84, 3.166, 5.227], [5.447, 6.944, 9.708], [6.519, 0.91, 5.802], [2.94, 6.5, 9.74], [0.586, 2.911, 6.236]], "Si": [[2.24, 8.424, 2.912], [5.939, 1.342, 7.185], [3.076, 10.065, 6.995], [3.968, 2.897, 9.973], [2.327, 5.664, 3.938], [8.637, 9.713, 0.771], [9.745, 4.163, 0.536], [9.482, 8.991, 3.607], [7.697, 9.334, 8.159], [5.065, 8.243, 3.186], [3.281, 1.832, 4.493], [0.436, 4.518, 6.041], [0.471, 9.468, 8.597], [4.355, 5.811, 9.337], [7.756, 3.71, 2.664], [2.076, 3.226, 2.315]], "Y": [[5.22, 4.806, 3.637], [5.113, 7.229, 6.239]]}}, "run_times": ["a learned potential's quench at 7 K/ps in LAMMPS, 4 melts to a run, 4 runs (400 to 402 atoms): 3,370 to 5,062 s each on 4 vCPUs (AMD EPYC, Intel Xeon).", "a learned potential's quench of 6 small cells in LAMMPS (79 atoms): 277 s on 4 vCPUs (AMD EPYC).", "r²SCAN relaxation, 6 runs (79 to 81 atoms): 17 to 78 s each on 16 vCPUs (AMD EPYC).", "r²SCAN single point, 6 runs (79 to 81 atoms): 5 to 7 s each on 16 vCPUs (AMD EPYC).", "HSE06 single point, 6 runs (79 to 81 atoms): 14 to 26 s each on 16 vCPUs (AMD EPYC, Intel Xeon)."]}